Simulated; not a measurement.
{"series": "Diffusion of Mo along the Σ7 (21-30)[0001] symmetric tilt boundary of metals", "what_changes": "the host", "about": "These values are gathered from the members' own records, and the series may have further members that aren't given here. A pair of members is compared in the methods that have both. The methods disagree on it if two put it in opposite orders, each by more than any stated margin, and it's otherwise too close to tell if one is within that margin. Signs are counted likewise. A percentage is null where the mean size is within the margin. Agreement between methods doesn't show that they're right.", "quantities": [{"quantity": "activation energy in the easiest direction, in eV", "methods_and_checks": [{"for": ["Co (hcp)"], "about": "Each activation energy counts from the lowest state in its own cell, so a boundary that binds the mover can have a higher one than the crystal and still carry more. H, B, C, N and O were made to travel only as interstitials. This sort missed its lab check, of activation energies in metals. Differences between guests in one metal were off by 0.41 eV, or 148% of their measured size. Differences between metals' self-diffusion were off by 0.50 eV, or 54% of their measured size. Most guests' measurements are of the triple product, which includes segregation, and were compared with the route's top over the guest in the perfect crystal. The median of three of our higher-energy boundaries stood for a polycrystal. Each was taken in its easiest direction, though a real polycrystal needs the harder ones too."}, {"for": ["Ru (hcp)"], "about": "r²SCAN forms and saddles in the DFT code, from a learned potential's search, with the other methods as single points on those structures, scaled to their own lattices. They're at 0 K, with one defect in a small periodic cell. Each activation energy counts from the lowest state in its own cell, so a boundary that binds the mover can have a higher one than the crystal and still carry more. H, B, C, N and O were made to travel only as interstitials. This sort missed its lab check, of activation energies in metals. Differences between guests in one metal were off by 0.41 eV, or 148% of their measured size. Differences between metals' self-diffusion were off by 0.50 eV, or 54% of their measured size. Most guests' measurements are of the triple product, which includes segregation, and were compared with the route's top over the guest in the perfect crystal. The median of three of our higher-energy boundaries stood for a polycrystal. Each was taken in its easiest direction, though a real polycrystal needs the harder ones too."}], "members": [{"member": "Co (hcp)"}, {"member": "Ru (hcp)", "note": "For Mo as an interstitial, or on a site beside an interstitial Ru atom, at the boundary: its highest hop along [0001] moves 3 atoms at once, by 6.5 Å in all, in a cell only 8.3 Å wide, so its barrier may depend on that width.", "r²SCAN": 2.55, "PBEsol": 2.77, "RPBE": 2.38}]}, {"quantity": "segregation energy of the lowest state, in eV (negative where it's bound)", "methods_and_checks": [{"for": ["Co (hcp)"], "about": "Each activation energy counts from the lowest state in its own cell, so a boundary that binds the mover can have a higher one than the crystal and still carry more. H, B, C, N and O were made to travel only as interstitials. This sort missed its lab check, of activation energies in metals. Differences between guests in one metal were off by 0.41 eV, or 148% of their measured size. Differences between metals' self-diffusion were off by 0.50 eV, or 54% of their measured size. Most guests' measurements are of the triple product, which includes segregation, and were compared with the route's top over the guest in the perfect crystal. The median of three of our higher-energy boundaries stood for a polycrystal. Each was taken in its easiest direction, though a real polycrystal needs the harder ones too."}, {"for": ["Ru (hcp)"], "about": "r²SCAN forms and saddles in the DFT code, from a learned potential's search, with the other methods as single points on those structures, scaled to their own lattices. They're at 0 K, with one defect in a small periodic cell. Each activation energy counts from the lowest state in its own cell, so a boundary that binds the mover can have a higher one than the crystal and still carry more. H, B, C, N and O were made to travel only as interstitials. This sort missed its lab check, of activation energies in metals. Differences between guests in one metal were off by 0.41 eV, or 148% of their measured size. Differences between metals' self-diffusion were off by 0.50 eV, or 54% of their measured size. Most guests' measurements are of the triple product, which includes segregation, and were compared with the route's top over the guest in the perfect crystal. The median of three of our higher-energy boundaries stood for a polycrystal. Each was taken in its easiest direction, though a real polycrystal needs the harder ones too."}], "members": [{"member": "Co (hcp)"}, {"member": "Ru (hcp)", "note": "For Mo as an interstitial, or on a site beside an interstitial Ru atom, at the boundary: its highest hop along [0001] moves 3 atoms at once, by 6.5 Å in all, in a cell only 8.3 Å wide, so its barrier may depend on that width.", "r²SCAN": -0.41, "PBEsol": -0.47, "RPBE": -0.36}]}, {"quantity": "activation energy in the easiest direction less the perfect crystal's, in eV", "methods_and_checks": [{"for": ["Co (hcp)"], "about": "Each activation energy counts from the lowest state in its own cell, so a boundary that binds the mover can have a higher one than the crystal and still carry more. H, B, C, N and O were made to travel only as interstitials. This sort missed its lab check, of activation energies in metals. Differences between guests in one metal were off by 0.41 eV, or 148% of their measured size. Differences between metals' self-diffusion were off by 0.50 eV, or 54% of their measured size. Most guests' measurements are of the triple product, which includes segregation, and were compared with the route's top over the guest in the perfect crystal. The median of three of our higher-energy boundaries stood for a polycrystal. Each was taken in its easiest direction, though a real polycrystal needs the harder ones too."}, {"for": ["Ru (hcp)"], "about": "r²SCAN forms and saddles in the DFT code, from a learned potential's search, with the other methods as single points on those structures, scaled to their own lattices. They're at 0 K, with one defect in a small periodic cell. Each activation energy counts from the lowest state in its own cell, so a boundary that binds the mover can have a higher one than the crystal and still carry more. H, B, C, N and O were made to travel only as interstitials. This sort missed its lab check, of activation energies in metals. Differences between guests in one metal were off by 0.41 eV, or 148% of their measured size. Differences between metals' self-diffusion were off by 0.50 eV, or 54% of their measured size. Most guests' measurements are of the triple product, which includes segregation, and were compared with the route's top over the guest in the perfect crystal. The median of three of our higher-energy boundaries stood for a polycrystal. Each was taken in its easiest direction, though a real polycrystal needs the harder ones too."}], "members": [{"member": "Co (hcp)"}, {"member": "Ru (hcp)", "note": "For Mo as an interstitial, or on a site beside an interstitial Ru atom, at the boundary: its highest hop along [0001] moves 3 atoms at once, by 6.5 Å in all, in a cell only 8.3 Å wide, so its barrier may depend on that width.", "r²SCAN": -2.71, "PBEsol": -2.79, "RPBE": -2.51}]}, {"quantity": "activation energy of that mover's dilute flux in the easiest direction less the perfect crystal's, in eV (with the segregation energy counted)", "methods_and_checks": [{"for": ["Co (hcp)"], "about": "Each activation energy counts from the lowest state in its own cell, so a boundary that binds the mover can have a higher one than the crystal and still carry more. H, B, C, N and O were made to travel only as interstitials. This sort missed its lab check, of activation energies in metals. Differences between guests in one metal were off by 0.41 eV, or 148% of their measured size. Differences between metals' self-diffusion were off by 0.50 eV, or 54% of their measured size. Most guests' measurements are of the triple product, which includes segregation, and were compared with the route's top over the guest in the perfect crystal. The median of three of our higher-energy boundaries stood for a polycrystal. Each was taken in its easiest direction, though a real polycrystal needs the harder ones too."}, {"for": ["Ru (hcp)"], "about": "r²SCAN forms and saddles in the DFT code, from a learned potential's search, with the other methods as single points on those structures, scaled to their own lattices. They're at 0 K, with one defect in a small periodic cell. Each activation energy counts from the lowest state in its own cell, so a boundary that binds the mover can have a higher one than the crystal and still carry more. H, B, C, N and O were made to travel only as interstitials. This sort missed its lab check, of activation energies in metals. Differences between guests in one metal were off by 0.41 eV, or 148% of their measured size. Differences between metals' self-diffusion were off by 0.50 eV, or 54% of their measured size. Most guests' measurements are of the triple product, which includes segregation, and were compared with the route's top over the guest in the perfect crystal. The median of three of our higher-energy boundaries stood for a polycrystal. Each was taken in its easiest direction, though a real polycrystal needs the harder ones too."}], "members": [{"member": "Co (hcp)"}, {"member": "Ru (hcp)", "note": "For Mo as an interstitial, or on a site beside an interstitial Ru atom, at the boundary: its highest hop along [0001] moves 3 atoms at once, by 6.5 Å in all, in a cell only 8.3 Å wide, so its barrier may depend on that width.", "r²SCAN": -3.12, "PBEsol": -3.26, "RPBE": -2.87}]}]}